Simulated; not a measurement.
{"formula": "La3AcRu", "space_group": "C2/m", "property": "orbital make-up of the electronic states", "method": {"name": "r²SCAN, with Löwdin's projections of the states", "program": "our DFT code", "known_error": "In our tests on 61 crystals, our DFT code and VASP agreed within 0.05 eV on a centre and 1 point on a share nine times in ten, but another choice of orbitals often changes a share by 10 to 60% of itself, and typically moves a centre by 0.1 eV, or by 0.3 for an early metal's d and 0.7 for a metal's p."}, "notes": ["Our DFT code projects the states on free atoms' orbitals, made orthogonal by Löwdin's method, and our own script averages over energy, so counts and shares are approximate.", "A shell's centre is the mean energy of the middle 80% of its filled states, over all its element's atoms, and its marks are the means around their 10% and 90% points. Its count includes its share of the bonds, so a formally empty shell has one too.", "Energies are from the Fermi level, and states are counted down to −12 eV, or −17 for La 5d and Ac 6d. A shell may have gaps between its marks, so its centre is a mean and needn't be a level. Weight in a distant band can pull a mark far out, and the centre too.", "Densities of states are of both spins, and are converged to about 5%, except beside narrow peaks and in dips. Those at the Fermi level are averaged over about 0.1 eV, so beside a steep edge they take in its tail.", "The rest of the states lies in shells that aren't named, such as most elements' outer s, or in no orbital, as between the atoms. Most metals' empty p shells aren't projected on, so their neighbours' counts and shares take in part of that weight.", "The d shells of La and Ac are wide enough to take in part of the neighbours' states, so their weight in the filled states and at the Fermi level can be too high.", "The f shell of La is empty in the free atom, so its count is mixed in from other states, and its weight in the filled states and at the Fermi level depends much on the projection.", "The f shell of Ac is empty in the free atom, so its count is mixed in from other states, and its weight in the filled states and at the Fermi level depends much on the projection.", "The values leave out spin–orbit coupling."], "structure": {"cell": {"a": 12.664, "b": 8.852, "c": 8.86, "beta": 133.64}, "sites": [["La", "4i", 0.0355, 0, 0.3264], ["La", "8j", 0.2496, 0.2114, 0.2069], ["Ac", "4i", 0.4533, 0, 0.739], ["Ru", "4i", 0.2386, 0, 0.8624]], "relaxed_in": "r²SCAN", "starting_structure": "a guess, made by putting other elements into another crystal's structure, and relaxing or resizing it with learned potentials"}, "values": {"filled_shells": {"La 5d": {"electrons_per_atom": 2.1, "centre_eV": -1.35, "lower_mark_eV": -2.7, "upper_mark_eV": -0.2}, "La 4f": {"electrons_per_atom": 0.1, "centre_eV": -1.68, "lower_mark_eV": -2.8, "upper_mark_eV": -0.2}, "Ac 6d": {"electrons_per_atom": 2.2, "centre_eV": -1.16, "lower_mark_eV": -2.6, "upper_mark_eV": -0.2}, "Ac 5f": {"electrons_per_atom": 0.2, "centre_eV": -1.31, "lower_mark_eV": -2.7, "upper_mark_eV": -0.2}, "Ru 4d": {"electrons_per_atom": 7.3, "centre_eV": -2.38, "lower_mark_eV": -2.9, "upper_mark_eV": -1.5}}, "states_at_the_fermi_level_per_eV_per_atom": 1.08, "mean_states_per_eV_per_atom_in_ranges_from_the_fermi_level": {"−1.5 to 0 eV": 1.03, "−0.3 to 0 eV": 0.99, "0 to 0.3 eV": 1.1, "0 to 1.5 eV": 1.39}, "shares_at_the_fermi_level_percent": {"La 5d": 60, "Ac 6d": 19, "La 4f": 4, "Ru 4d": 4, "Ac 5f": 2, "the rest": 10}, "states_at_the_fermi_level_per_eV_per_atom_of_its_element": {"La 5d": 1.08, "La 4f": 0.079, "Ac 6d": 1.05, "Ac 5f": 0.13, "Ru 4d": 0.19}}, "ground_state": {"method": "r²SCAN", "program": "our DFT code", "energy_above_hull_meV_per_atom": 0, "magnetic_order": "none"}, "notes_on_the_results": {"notes": ["Within 1.5 eV of the Fermi level the density of states, per eV and atom and averaged over about 0.1 eV, is highest (2.08) at the upper end of that range. Within 1.5 eV of the Fermi level it is lowest (0.62) at the lower end of that range."]}, "run_times": {"this_property": ["Our DFT code, r²SCAN single point with density of states (10 atoms, 6×6×6 k-mesh, 11×11×11 k-mesh for the density of states): 2.4 min on 16 vCPUs (Intel Xeon)."]}}